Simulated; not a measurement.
{"film": "amorphous In–Ga–Zn oxide (In:Ga:Zn = 2:1:2)", "defect": "one H in an oxygen vacancy", "series": "Single H atoms in oxygen vacancies in amorphous In–Ga–Zn oxide (In:Ga:Zn = 2:1:2), from site to site", "method": "Plane-wave PAW DFT in our DFT code, at the one k-point (¼, ¼, ¼) and at the film's own fixed lattice. r²SCAN found the structures, with the middle of a smooth cutoff at 330 eV in the searches and then at 540 eV. HSE06, DD-PBE0 and HISS are single points at those structures, at 510 eV. DD-PBE0 has 1/ε∞ = 0.265 of exact exchange, by the film's calculated ε∞, and HISS is a double range-separated hybrid. An even number of electrons was relaxed without spin, and then tested for a lower magnetic state in r²SCAN, but in the hybrids only at saddles with a narrow gap. \"HSE06, relaxed\" is no single point, but has each structure converged again in HSE06. At each charge DFT relaxed starting structures about the site, and for a full shell that stayed there a learned potential proposed more. The lowest form at the site was taken, which needn't be the lowest in the cell. Where hops were searched, it then settled, step by step, into any lower minimum that it reaches with its electrons kept, either over less than 0.2 eV or, if that minimum is no hop away, by a way no higher than its lowest hop. Values are for the settled form unless they say otherwise. Only forms with the H on metal were searched, and a hydroxyl beside trapped electrons may lie lower. Further electrons count as the defect's if a metal within 4.2 Å of the H has a good share of them, so their trap may be a new bond beside it. Some starts at −1 moved metals or an O by 1 to 3 Å to make room for one, and how fast such a form arises is unknown. The learned potential followed up only the first round of those starts, and only where that gave a new or lower form. A hop moves an O or H by over 1.5 Å to another site, or changes what an H is bonded to. It keeps any trapped electrons at every minimum and saddle on its way, and in r²SCAN has a barrier back of at least 0.15 eV. Its barrier is r²SCAN's highest saddle over the start, with no zero-point energy or correction for images. Where it has several, those within 0.1 eV of that one were tested too, and some lower ones, as where its prefactor is large. Its rate adds the waiting time over any of them that lengthens the wait by a quarter or more in some method. An untested one may still be the slowest. A rate is along that one way, and counts no time in any minimum but the start. A hop's end may fall further. A single hop may be undone, so these aren't the activation energies of diffusion. Climbing-image nudged elastic bands (NEBs) ran towards the likeliest neighbouring minima. A saddle was sought at each hump, and any that converged was relaxed down both sides, until saddles, or NEBs with no hump, joined the two ends, or a few rounds had run. The lowest hops found are given, with each sort of end in turn. Rates are from harmonic transition-state theory with quantum modes and no thermal expansion, times Skodje and Truhlar's tunnelling factor for a parabolic barrier. A prefactor is one saddle's rate divided by exp(−barrier/kT), so it includes the zero-point energy, which the barrier leaves out. Every method's rate has r²SCAN's prefactor, in which any other mode within 15 cm⁻¹ of zero counts as 15. The modes are the whole cell's, at the lower cutoff. Structures and charges are r²SCAN's. In, Ga and Zn count as bonded to O within 2.65, 2.35 and 2.5 Å, and to H within 2.45, 2.2 and 2.25. A bond to O is broken or made if it passes that by 0.15 Å on both sides. Coordinates are in Å from the O, the vacant site, the H or the middle of two H.", "film's_making": "The film is modelled by 7 cubic, periodic and stoichiometric cells of 161 atoms, with no surface and no hydrogen of their own. A learned potential cooled each from a melt, at 10 K/ps from 1,900 to 700 K, at no pressure. 1 more of this film's cells was dropped for beginning to crystallise. r²SCAN relaxed the cells to zero pressure, though a cube keeps a shear stress of about 1 GPa, and aged them: it put a vacancy (neutral, and +2) or a proton at each O, or a hydride beside each metal atom, relaxed, undid that and relaxed again, and kept any form that was over 0.04 eV lower with no O–O or metal–metal bond. A wider search can still find lower ones. A sputtered or ALD film isn't made so, and its structure may differ.", "known_errors": "At 34 sites r²SCAN's search was repeated with twice the effort and another seed. Of their 50 lowest barriers, 37 stayed within 0.05 eV. The rest moved by a median of 24%, and three several-fold, mostly as the defect began in another form. At the full cutoff and with opposite finite differences, 12 hops' r²SCAN prefactors moved by 0.08 of a decade (root mean square; 20%), but the harmonic approximation itself wasn't tested. Converged again in cells eight times as large, in r²SCAN at the lower cutoff, 61 barriers moved by 0.10 eV (root mean square; 12% of their mean), and most where the defect rearranges the film widely. Nine more had saddles whose filled level lay over r²SCAN's conduction edge or within 0.3 eV of it, and at least four of those ionised. Even with their electrons kept at the defect, the nine fell by 25% on average (17% in HSE06 at those structures), and two by over 75%. At the same structures, 31 r²SCAN barriers differed in VASP by 0.05 eV (root mean square; 6%). Against the RPA at the same structures, 36 barriers of defects with H were on average 12% lower in r²SCAN, and 7 to 8% in HSE06 and DD-PBE0, while HISS's scattered by 12%. For 24 of bare vacancies, the root mean square difference was 5% in HSE06 and DD-PBE0, 10% in r²SCAN and 14% in HISS.", "lab_check": "We found no measured barrier or rate that is known to be this defect's, so these values are unchecked. Models of films' anneals and transistors' drift that were built on like calculations have missed their tests against measurements.", "cell": {"atoms": "In28 Ga14 Zn28 O91", "side_Å": 12.74, "film's_density_g/cm³": 6.03}, "site": "cell 1, site 93 (In3Zn), an O that was chosen at random, apart from its cell's others", "charges": [{"charge": "+1", "start": {"vacant_O_site_in_the_perfect_film": {"its_metals_(and_how_many_O_each_has)": "Zn at 1.96 Å (4 O), In at 2.10 Å (5 O), In at 2.18 Å (6 O), In at 2.33 Å (5 O)", "Bader_charge_e": -1.3, "electron's_potential_energy_over_the_mean_at_O_eV": 0.31}, "hydrogen_is": "H on metal", "hydrogen": [{"nearest_O_Å": 2.681, "its_metals": "Zn at 1.69 Å (3 O), In at 1.95 Å (4 O)", "Bader_charge_e": -0.47}]}, "search": "36 relaxations at neighbouring places, 25 NEBs and 27 saddles", "ionising": "It can give electrons to the conduction band, as it becomes a hydroxyl. In r²SCAN the lowest such way found has its top 1.68 eV over the start. That is only an upper bound, and has no rate, since the band lies well over its true edge at this k-point.", "hops": [{"hop": "H moves among the metals", "saddles_on_the_way": 1, "H_moves_Å": [3.29], "film's_change": {"furthest_move": "O by 1.47 Å", "move_over_0.5_Å": "4 O and 1 In", "bonds_broken": "2 In–O and 1 Zn–O", "bonds_made": "4 In–O"}, "saddle": {"its_unstable_mode_moves_most": "H", "hydrogen": [{"nearest_O_Å": 2.452, "its_metals": "Zn at 1.75 Å (4 O), In at 1.86 Å (4 O)", "Bader_charge_e": -0.44}], "atoms_within_3.5_Å_of_the_moving_H_xyz": "H 0.00 0.00 0.00; Zn -0.32 1.72 -0.06; In 0.60 -1.74 -0.28; O 0.61 -1.56 1.79; O 0.91 1.54 -1.78; Zn -2.54 -0.24 0.06; O -2.03 1.30 -0.86; Zn 1.74 -0.09 2.21; O 1.20 -1.61 -2.21; O -1.28 2.07 1.79; Ga 2.56 1.33 -1.02; O 2.87 0.74 0.75; O -0.95 -3.11 -0.42; O 0.87 3.20 0.63; O -2.67 -1.41 1.54", "imaginary_wavenumber_cm⁻¹": 100}, "end": {"hydrogen_is": "H on metal", "hydrogen": [{"nearest_O_Å": 2.336, "its_metals": "Zn at 1.77 Å (3 O), Ga at 1.88 Å (4 O), In at 2.19 Å (4 O)", "Bader_charge_e": -0.46}]}, "end_over_the_start_eV": {"r²SCAN": 0.97, "HSE06": 1.12, "DD-PBE0": 1.15, "HISS": 1.41, "HSE06, relaxed": 1.09}, "barrier_eV": {"r²SCAN": 1.14, "HSE06": 1.29, "DD-PBE0": 1.31, "HISS": 1.55, "HSE06, relaxed": 1.28}, "barrier's_range_across_methods": {"eV": 0.41, "percent_of_their_mean": 31}, "zero-point_change_eV": -0.09, "rates": {"100 °C": {"prefactor_THz": 180.0, "log10_of_the_rate_per_second": {"r²SCAN": -1.1, "HSE06": -3.1, "DD-PBE0": -3.5, "HISS": -6.7, "HSE06, relaxed": -3.1}, "range_in_decades": 5.5, "H's_rate_over_D's": 1.2}, "250 °C": {"prefactor_THz": 130.0, "log10_of_the_rate_per_second": {"r²SCAN": 3.1, "HSE06": 1.7, "DD-PBE0": 1.5, "HISS": -0.8, "HSE06, relaxed": 1.8}, "range_in_decades": 4.0, "H's_rate_over_D's": 1.1}, "400 °C": {"prefactor_THz": 110.0, "log10_of_the_rate_per_second": {"r²SCAN": 5.5, "HSE06": 4.4, "DD-PBE0": 4.2, "HISS": 2.4, "HSE06, relaxed": 4.5}, "range_in_decades": 3.1, "H's_rate_over_D's": 1.1}}}, {"hop": "from H on metal to a hydroxyl", "saddles_on_the_way": 1, "H_moves_Å": [2.45], "film's_change": {"furthest_move": "Zn by 0.77 Å", "move_over_0.5_Å": "1 Zn", "bonds_broken": "1 Zn–O", "bonds_made": "1 Zn–O"}, "saddle": {"its_unstable_mode_moves_most": "H", "hydrogen": [{"nearest_O_Å": 1.396, "next_O_Å": 2.68, "between_those_O_Å": 3.38, "nearest_O's_metals": "Ga at 1.85 Å (4 O), Zn at 1.98 Å (4 O), In at 2.27 Å (4 O)", "its_metals": "Zn at 1.83 Å (3 O), In at 2.03 Å (4 O)", "Bader_charge_e": 0.0}], "atoms_within_3.5_Å_of_the_moving_H_xyz": "H 0.00 0.00 0.00; O 0.88 -1.05 0.28; Zn -0.87 1.55 0.43; In 1.74 1.04 -0.03; Ga 0.95 -2.07 -1.26; O -1.15 0.76 2.30; Zn -2.29 -0.62 1.61; Zn 0.88 -2.00 2.02; O 1.83 1.20 2.04; O 0.57 -1.28 -2.84; O -3.01 -0.99 -0.08; In -0.36 0.52 -3.21; O -2.80 1.75 0.19; O 2.87 0.47 -1.61; O -1.05 -2.41 2.05; O -0.47 3.46 0.13", "imaginary_wavenumber_cm⁻¹": 1313}, "end": {"hydrogen_is": "a hydroxyl", "hydrogen": [{"nearest_O_Å": 0.974, "next_O_Å": 2.3, "between_those_O_Å": 2.79, "nearest_O's_metals": "Ga at 1.90 Å (4 O), Zn at 2.17 Å (4 O), In at 2.41 Å (4 O)", "Bader_charge_e": 0.59}], "trapped_electrons": {"of_the_highest_filled_level": "In with 4 O has 18% (and gains 0.63 e), Zn with 3 O has 17% (and gains 0.39 e)", "closest_of_those_metals": "In–Zn at 2.54 Å, against 3.02 in the perfect film"}}, "end_over_the_start_eV": {"r²SCAN": 0.15, "HSE06": 0.19, "DD-PBE0": 0.22, "HISS": 0.47, "HSE06, relaxed": 0.19}, "barrier_eV": {"r²SCAN": 1.2, "HSE06": 1.28, "DD-PBE0": 1.32, "HISS": 1.54, "HSE06, relaxed": 1.28}, "barrier's_range_across_methods": {"eV": 0.34, "percent_of_their_mean": 26}, "zero-point_change_eV": -0.08, "rates": {"100 °C": {"prefactor_THz": 350.0, "log10_of_the_rate_per_second": {"r²SCAN": -1.7, "HSE06": -2.8, "DD-PBE0": -3.2, "HISS": -6.3, "HSE06, relaxed": -2.7}, "range_in_decades": 4.6, "H's_rate_over_D's": 4.2}, "250 °C": {"prefactor_THz": 100.0, "log10_of_the_rate_per_second": {"r²SCAN": 2.4, "HSE06": 1.6, "DD-PBE0": 1.3, "HISS": -0.8, "HSE06, relaxed": 1.7}, "range_in_decades": 3.3, "H's_rate_over_D's": 2.2}, "400 °C": {"prefactor_THz": 65.0, "log10_of_the_rate_per_second": {"r²SCAN": 4.8, "HSE06": 4.2, "DD-PBE0": 4.0, "HISS": 2.3, "HSE06, relaxed": 4.2}, "range_in_decades": 2.5, "H's_rate_over_D's": 1.8}}}, {"hop": "from H on metal to a hydroxyl", "saddles_on_the_way": 2, "H_moves_Å": [2.71], "film's_change": {"furthest_move": "O by 0.68 Å", "move_over_0.5_Å": "2 O and 3 In", "bonds_broken": "3 In–O and 1 Zn–O", "bonds_made": "3 In–O and 1 Zn–O"}, "saddle": {"its_unstable_mode_moves_most": "H", "hydrogen": [{"nearest_O_Å": 1.336, "next_O_Å": 2.65, "between_those_O_Å": 3.23, "nearest_O's_metals": "Zn at 2.04 Å (3 O), In at 2.21 Å (5 O), In at 2.31 Å (5 O), In at 2.65 Å (5 O)", "its_metals": "Zn at 1.90 Å (3 O), In at 2.30 Å (5 O), In at 2.44 Å (4 O)", "Bader_charge_e": 0.04}], "atoms_within_3.5_Å_of_the_moving_H_xyz": "H 0.00 0.00 0.00; O -0.70 0.49 -1.02; Zn -0.36 0.05 1.86; In 0.39 -1.21 -1.92; In 2.07 -0.71 1.10; In 0.02 2.56 -0.29; O 0.05 2.00 1.73; O -2.28 0.06 1.52; In -2.56 -1.15 -0.11; O 1.91 0.11 -2.30; O -1.55 -2.15 -1.66; O 2.91 1.34 0.85; Zn -1.50 0.98 -2.83", "imaginary_wavenumber_cm⁻¹": 1384}, "end": {"hydrogen_is": "a hydroxyl", "hydrogen": [{"nearest_O_Å": 0.99, "next_O_Å": 1.8, "between_those_O_Å": 2.75, "nearest_O's_metals": "Zn at 1.97 Å (3 O), In at 2.24 Å (5 O), In at 2.27 Å (5 O)", "Bader_charge_e": 0.61}], "trapped_electrons": {"of_the_highest_filled_level": "In with 3 O has 20% (and gains 0.70 e), Zn with 3 O has 16% (and gains 0.32 e)", "closest_of_those_metals": "In–Zn at 2.55 Å, against 3.02 in the perfect film"}}, "end_over_the_start_eV": {"r²SCAN": 0.19, "HSE06": 0.16, "DD-PBE0": 0.18, "HISS": 0.34, "HSE06, relaxed": 0.16}, "barrier_eV": {"r²SCAN": 1.53, "HSE06": 1.63, "DD-PBE0": 1.66, "HISS": 1.85, "HSE06, relaxed": 1.63}, "barrier's_range_across_methods": {"eV": 0.32, "percent_of_their_mean": 19}, "zero-point_change_eV": -0.09, "rates": {"100 °C": {"prefactor_THz": 1700.0, "log10_of_the_rate_per_second": {"r²SCAN": -5.4, "HSE06": -6.8, "DD-PBE0": -7.2, "HISS": -9.7, "HSE06, relaxed": -6.7}, "range_in_decades": 4.3, "H's_rate_over_D's": 5.4}, "250 °C": {"prefactor_THz": 400.0, "log10_of_the_rate_per_second": {"r²SCAN": -0.1, "HSE06": -1.1, "DD-PBE0": -1.4, "HISS": -3.2, "HSE06, relaxed": -1.1}, "range_in_decades": 3.1, "H's_rate_over_D's": 2.4}, "400 °C": {"prefactor_THz": 250.0, "log10_of_the_rate_per_second": {"r²SCAN": 3.0, "HSE06": 2.2, "DD-PBE0": 2.0, "HISS": 0.6, "HSE06, relaxed": 2.2}, "range_in_decades": 2.4, "H's_rate_over_D's": 1.9}}}]}], "note_on_the_runs": "A run of rough relaxations has up to four, with the time of all and the steps of the longest.", "run_times": ["rough r²SCAN relaxations of a search, in our DFT code, 9 runs (161 atoms): 324 to 528 s each on 8 vCPUs (AMD EPYC).", "rough r²SCAN bands, with their saddles and descents, in our DFT code, 25 runs (161 atoms): 149 to 1,931 s each on 8 vCPUs (AMD EPYC, Intel Xeon).", "r²SCAN saddle search and single point, in our DFT code, 4 runs (161 atoms): 329 to 510 s each on 8 vCPUs (AMD EPYC).", "single points in HSE06, DD-PBE0, HISS, with the search for lower states, in our DFT code, 6 runs (161 atoms): 36 to 91 s each on one H200.", "HSE06 saddle search and single point, in our DFT code, 3 runs (161 atoms): 26 to 30 s each on one H200.", "r²SCAN relaxation and single point, in our DFT code, 3 runs (161 atoms): 258 to 307 s each on 8 vCPUs (AMD EPYC).", "HSE06 relaxation and single point, in our DFT code, 3 runs (161 atoms): 20 to 23 s each on one H200.", "the whole cell's rough r²SCAN force constants, by finite differences, in our DFT code, 3 runs (161 atoms): 142 to 151 s each on one H200.", "the whole cell's rough r²SCAN force constants, by finite differences, in our DFT code (161 atoms): 169 s on one H100."]}